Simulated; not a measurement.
{"formula": "CaPt2Al", "space_group": "Pmmn", "property": "plasma frequency and Fermi velocity", "method": {"name": "r²SCAN", "program": "The DFT code and BoltzTraP2 26.3.1", "known_error": "In our tests on 28 metals, its plasma frequencies missed the measured ones by 13% in the median and were mostly too high, most of all in the magnets Fe and FeSn, at 1.7 and 2.6 times the measured."}, "notes": ["BoltzTraP2 interpolated the bands from 555 irreducible k-points. The sums over the Fermi surface are at 300 K, without spin–orbit coupling. The plasma frequency is Drude's, unscreened. All electrons are taken to have one mean free path λ, which isn't calculated. Correlations that make electrons heavier are left out."], "caution": "The crystal's structure or ground state is in some doubt; see the notes after the results.", "structure": {"origin_choice": 2, "cell": {"a": 4.253, "b": 6.803, "c": 5.575}, "sites": [["Ca", "2a", 0.25, 0.25, 0.1481], ["Pt", "4e", 0.25, 0.0498, 0.6498], ["Al", "2b", 0.25, 0.75, 0.3697]], "relaxed_in": "r²SCAN", "starting_structure": "a guess, made by putting other elements into a known structure and scaling its cell"}, "values": {"plasma_frequency_eV": 4.73, "rms_fermi_velocity_1e5_m_per_s": 7.7, "resistivity_times_mean_free_path_1e-16_ohm_m2": 17.8, "lowest_plasma_frequency_eV": 2.4, "highest_plasma_frequency_eV": 5.73, "resistivity_times_mean_free_path_along_best_axis_1e-16_ohm_m2": 12.2, "resistivity_times_mean_free_path_along_worst_axis_1e-16_ohm_m2": 49.3}, "ground_state": {"method": "r²SCAN", "program": "dft", "energy_above_hull_meV_per_atom": 135, "magnetic_order": "none"}, "notes_on_the_results": {"notes": ["The plasma frequency is 5.73 eV along b, 5.33 along a and 2.40 along c, with a root mean square of 4.73. On their own k-mesh, these sums have 0.29 states per eV and atom at the Fermi level.", "The resistivity times λ is 12.2 × 10⁻¹⁶ Ω m² along b, 15.1 along a and 49.3 along c, with a harmonic mean of 17.8.", "The remaining notes are on the crystal's structure and ground state.", "The crystal lies 135 meV per atom above another structure of this formula, one from our own calculations in space group R-3m."]}, "run_times": {"this_property": ["r²SCAN single point with band energies (8 atoms, 280 k-points, bands at 96 k-points): 9 s on 4 vCPUs (AMD EPYC).", "r²SCAN single point with band energies, 4 runs (8 atoms, 280 k-points): from 5 s (bands at 320 k-points) to 10 s (bands at 555 k-points) on 16 vCPUs, summing to 35 s.", "BoltzTraP2, band interpolation and Boltzmann transport, 3 runs (8 atoms, 4 bands): from 6 s (96 irreducible k-points) to 7 s (555 irreducible k-points) on 4 vCPUs (Intel Xeon), summing to 19 s.", "Together these used 11 vCPU-minutes."]}}